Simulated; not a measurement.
{"property": "how strain changes a point defect's energies", "host": "bixbyite In2O3", "formula": "In2O3", "defect": "C on a site of O paired with F on a site of O", "symbol": "C_O–F_O", "method": "Plane-wave PAW DFT, in a supercell of 160 sites with one k-point away from Γ, Gaussian smearing of 0.01 eV and no symmetry, at 0 K and without vibrations, dispersion or spin–orbit coupling. Each charge starts from its own lowest site, structure and spin, which a search of many sites, rebonded shapes and random moves had found in r²SCAN and HSE06, without strain and with an older build. HSE06 relaxed the atoms to 0.005 eV/Å without strain, and to 0.01 at each strain of the series. DD-r²SCAN and r²SCAN each moved the atoms again, without strain. Each method has its own lattice and elastic constants, and its cutoff's middle is 510 eV in HSE06, 570 eV in DD-r²SCAN and 570 eV in r²SCAN. DD-r²SCAN is a dielectric-dependent global hybrid on r²SCAN, whose 23.2% of exact exchange is the inverse of r²SCAN's optical permittivity. Each relaxed cell was searched for lower electronic states. A strained one starts from the unstrained structure and magnetic order, so another form may come lower under strain. Dipoles come from the stress less the perfect supercell's, averaged over the defect's own symmetry. Charged formation energies have Kumagai and Oba's correction, with r²SCAN's static permittivity and its slope in the strain. Their dipoles take the band edge's own slope, in place of the program's estimated offset.", "known_error": "Against measurements, and as a share of their mean size, HSE06 missed the volumes of 12 dopants in Si, Ge, GaAs and diamond by 20% on average, the pressure shifts of 16 levels in Si, Ge, GaAs and InP by 19%, and the traceless dipoles of 6 defects in Si and diamond by 26%, with every clear sign right. Most of those levels' shifts are largely the band's own. No other host was checked, and so no oxide or nitride.", "definitions": "Strain and stress are positive in tension. The conventional cell's a lies along x and its b in the plane of x and y, and tensors are listed as xx, yy, zz, yz, xz and xy. The elastic dipole is minus the formation energy's slope in the strain, with the atoms' chemical potentials fixed. The relaxation volume is that energy's slope in the pressure, where 1 Å³ is 6.24 meV/GPa. It's the crystal's change of volume at a fixed number of sites. An atom's listed neighbours are only its nearest, and may leave out bonds that are over about a tenth longer. A charged defect's values depend on where its electrons go, and have the Fermi level tied to the valence band's top unless they name the conduction band. Where a strain splits either edge, dipoles and slopes take its mean, while the series takes the highest valence state and the lowest conduction one. Under biaxial strain the crystal is a film on the named plane with a free face, and under uniaxial stress a bar along the named direction with free sides, both by linear elasticity. Planes or directions that are alike in HSE06 are listed apart where another method tells them apart. They may be alike only by chance. Otherwise that method's state has less symmetry, or a slight distortion was averaged away in HSE06, and then which of them is singled out is arbitrary. Slopes are for the printed orientation under each equivalent plane or direction. The series takes at each sign the one that lowers the energy most, as if the defect could turn. Each charge is oriented and turned by itself, so the difference of two charges' printed slopes needn't be a level's. The values hold only for the printed form and its copies under the host's symmetry. Any form on an unlike site or along an unlike bond wasn't strained, though it can lie close in energy and have slopes of the other sign.", "notes": ["At the charge +3: In the search this pair lay above its separated parts at every Fermi level, so it isn't bound, and would last only while they can't move.", "By the search it can also take the charge +5 and +7, at which it wasn't strained."], "host_crystal": {"space_group": "Ia-3", "a_b_c_Å": {"HSE06": [10.139, 10.139, 10.139], "DD-r²SCAN": [10.079, 10.079, 10.079], "r²SCAN": [10.157, 10.157, 10.157]}, "volume_per_atom_Å3": {"HSE06": 13.03, "DD-r²SCAN": 12.8, "r²SCAN": 13.1}, "bulk_modulus_GPa": {"HSE06": 171, "DD-r²SCAN": 186, "r²SCAN": 169}, "elastic_constants_in_HSE06_GPa": {"C11": 260, "C12": 127, "C44": 67}, "band_gap_eV": {"HSE06": 2.64, "DD-r²SCAN": 3.67, "r²SCAN": 1.67}, "gap_under_pressure_meV_per_GPa": {"HSE06": 37.1, "DD-r²SCAN": 35.6, "r²SCAN": 33.7}, "dipole_to_add_per_unit_charge_for_the_conduction_band_in_HSE06_eV": [6.3, 6.3, 6.3, 0.0, 0.0, 0.0]}, "states": [{"charge": 3, "net_spin_μB": 0, "structure_in_HSE06": {"point_group_within_0.1_Å": "1", "in_words": "One C lies between the sites, with 2 O at 1.28 to 1.29 Å and 1 In at 2.12 Å. One F has 4 In at 2.20 to 2.44 Å, and lies on a site of O, which in the perfect crystal has 4 neighbours at a mean 2.18 Å. One In has 1 C at 2.12 Å, 3 O at 2.18 to 2.46 Å and 1 In at 2.85 Å, and lies 0.98 Å from a site of In, which in the perfect crystal has 6 neighbours at a mean 2.19 Å. A site of O, which in the perfect crystal has 4 neighbours at a mean 2.18 Å, is empty, with 1 In at 1.35 Å and 3 In at 2.19 to 2.41 Å from its middle. The host's other largest moves are O by 0.43 Å, In by 0.38 Å and O by 0.35 Å.", "nearest_atoms_Å": ["F 1.15 -0.86 2.41", "C 0.86 0.57 -1.97", "In -0.79 0.63 -0.64", "O 1.65 -0.42 -2.17", "O 1.11 1.63 -2.66", "O -1.71 1.99 -2.07", "In -2.64 0.67 1.52", "In -0.50 -2.06 1.60", "In 2.53 0.74 1.56", "O 1.07 1.69 0.27", "In 2.52 -1.63 4.19", "In -2.79 -1.67 -1.05", "In -0.13 0.70 3.80", "O -1.38 -0.90 -2.48", "In 2.71 0.61 -3.79"]}, "Bader_charges_and_volumes_in_HSE06": "C +1.30 e and 6.0 Å³; F -0.82 e and 12.5 Å³; In +0.96 e and 20.1 Å³; the perfect host's In +1.97 e and 12.1 Å³; the perfect host's O -1.32 e and 13.6 Å³", "elastic_dipole_eV": {"HSE06": [22.3, 12.7, 17.0, 4.0, -0.1, 1.4], "DD-r²SCAN": [22.3, 12.2, 17.1, 4.5, -0.8, 1.6], "r²SCAN": [21.7, 12.0, 16.7, 4.3, -0.6, 1.4]}, "relaxation_volume_Å3": {"HSE06": 16.3, "DD-r²SCAN": 14.8, "r²SCAN": 15.9}, "relaxation_volume_with_the_Fermi_level_at_the_conduction_band_Å3": {"HSE06": 34.1, "DD-r²SCAN": 31.9, "r²SCAN": 32.1}, "slopes_of_the_formation_energy": {"meV_per_%_of_biaxial_strain": {"(0 0 1)": {"HSE06": -184, "DD-r²SCAN": -172, "r²SCAN": -171}, "(0 1 0)": {"HSE06": -269, "DD-r²SCAN": -271, "r²SCAN": -264}, "(1 0 0)": {"HSE06": -79, "DD-r²SCAN": -68, "r²SCAN": -71}}, "meV_per_%_of_strain_under_uniaxial_stress": {"[1 1 0], [0 1 1]": {"HSE06": -80, "DD-r²SCAN": -81, "r²SCAN": -79}, "[1 -1 0]": {"HSE06": -44, "DD-r²SCAN": -39, "r²SCAN": -39}, "[1 0 -1]": {"HSE06": -92, "DD-r²SCAN": -104, "r²SCAN": -97}, "[1 0 1]": {"HSE06": -90, "DD-r²SCAN": -83, "r²SCAN": -82}, "[0 1 -1]": {"HSE06": 26, "DD-r²SCAN": 36, "r²SCAN": 33}}}}, {"charge": 1, "net_spin_μB": 0, "structure_in_HSE06": {"point_group_within_0.1_Å": "1", "in_words": "One F has 2 In at 2.16 to 2.25 Å and 2 In at 2.46 to 2.58 Å, and lies 0.33 Å from a site of O, which in the perfect crystal has 4 neighbours at a mean 2.18 Å. One C has 1 O at 1.53 Å and 3 In at 2.11 to 2.22 Å, and lies 0.86 Å from a site of O, which in the perfect crystal has 4 neighbours at a mean 2.18 Å. The host's other largest moves are O by 0.80 Å.", "nearest_atoms_Å": ["F 1.38 -0.54 -0.38", "C -1.38 0.54 0.38", "O -1.19 1.68 1.38", "In -3.42 0.94 0.75", "In 2.26 -1.51 -2.10", "In -0.47 -1.36 1.02", "In -0.43 0.84 -1.60", "In 1.99 1.17 0.94"]}, "Bader_charges_and_volumes_in_HSE06": "F -0.83 e and 12.8 Å³; C -0.71 e and 13.1 Å³", "elastic_dipole_eV": {"HSE06": [16.6, 4.7, 2.8, -2.3, 2.6, 4.6], "DD-r²SCAN": [16.6, 4.4, 2.5, -2.7, 2.3, 4.1], "r²SCAN": [16.0, 4.4, 2.7, -2.4, 2.2, 4.0]}, "relaxation_volume_Å3": {"HSE06": 7.5, "DD-r²SCAN": 6.7, "r²SCAN": 7.3}, "relaxation_volume_with_the_Fermi_level_at_the_conduction_band_Å3": {"HSE06": 13.5, "DD-r²SCAN": 12.4, "r²SCAN": 12.7}, "slopes_of_the_formation_energy": {"meV_per_%_of_biaxial_strain": {"(0 0 1)": {"HSE06": -186, "DD-r²SCAN": -185, "r²SCAN": -178}, "(0 1 0)": {"HSE06": -149, "DD-r²SCAN": -146, "r²SCAN": -142}, "(1 0 0)": {"HSE06": 88, "DD-r²SCAN": 99, "r²SCAN": 89}}, "meV_per_%_of_strain_under_uniaxial_stress": {"[1 1 0]": {"HSE06": -124, "DD-r²SCAN": -118, "r²SCAN": -113}, "[1 -1 0]": {"HSE06": -2, "DD-r²SCAN": -10, "r²SCAN": -8}, "[1 0 -1]": {"HSE06": -16, "DD-r²SCAN": -20, "r²SCAN": -19}, "[1 0 1]": {"HSE06": -85, "DD-r²SCAN": -81, "r²SCAN": -78}, "[0 1 -1]": {"HSE06": -1, "DD-r²SCAN": -1, "r²SCAN": -1}, "[0 1 1]": {"HSE06": 61, "DD-r²SCAN": 69, "r²SCAN": 62}}}}, {"charge": -1, "net_spin_μB": 0, "structure_in_HSE06": {"point_group_within_0.1_Å": "1", "in_words": "One F has 3 In at 2.19 to 2.35 Å and 1 O at 2.61 Å, and lies 0.37 Å from a site of O, which in the perfect crystal has 4 neighbours at a mean 2.18 Å. One C has 4 In at 2.12 to 2.16 Å, and lies on a site of O, which in the perfect crystal has 4 neighbours at a mean 2.18 Å.", "nearest_atoms_Å": ["F -0.28 -1.48 -0.11", "C 0.28 1.47 0.11", "In 1.40 2.51 -1.36", "In 1.13 0.12 1.50", "In -1.14 0.47 -1.12", "In -1.06 2.54 1.43", "In -1.12 -2.60 1.57", "In 1.51 -2.63 -0.73", "O 0.24 -3.95 0.53"]}, "Bader_charges_and_volumes_in_HSE06": "F -0.83 e and 12.4 Å³; C -1.46 e and 15.9 Å³", "elastic_dipole_eV": {"HSE06": [12.3, 11.6, 11.1, -1.1, 0.8, -0.8], "DD-r²SCAN": [12.7, 11.9, 11.6, -1.2, 0.6, -0.6], "r²SCAN": [11.6, 10.9, 10.6, -1.1, 0.7, -0.6]}, "relaxation_volume_Å3": {"HSE06": 10.9, "DD-r²SCAN": 10.4, "r²SCAN": 10.4}, "relaxation_volume_with_the_Fermi_level_at_the_conduction_band_Å3": {"HSE06": 5.0, "DD-r²SCAN": 4.7, "r²SCAN": 5.0}, "slopes_of_the_formation_energy": {"meV_per_%_of_biaxial_strain": {"(0 0 1)": {"HSE06": -130, "DD-r²SCAN": -129, "r²SCAN": -119}, "(0 1 0)": {"HSE06": -121, "DD-r²SCAN": -123, "r²SCAN": -113}, "(1 0 0)": {"HSE06": -107, "DD-r²SCAN": -107, "r²SCAN": -99}}, "meV_per_%_of_strain_under_uniaxial_stress": {"[1 1 0]": {"HSE06": -34, "DD-r²SCAN": -36, "r²SCAN": -33}, "[1 -1 0]": {"HSE06": -54, "DD-r²SCAN": -53, "r²SCAN": -48}, "[1 0 -1]": {"HSE06": -31, "DD-r²SCAN": -35, "r²SCAN": -29}, "[1 0 1], [0 1 -1]": {"HSE06": -51, "DD-r²SCAN": -52, "r²SCAN": -48}, "[0 1 1]": {"HSE06": -22, "DD-r²SCAN": -21, "r²SCAN": -19}}}}], "levels": [{"transition": "(+3/+1)", "notes": ["These charges' lowest forms are different centres, on unlike sites, along unlike axes or with their parts exchanged. So this level and its shifts hold only if the defect can move from one to the other."], "above_the_valence_band_eV": {"HSE06": 2.39, "DD-r²SCAN": 2.75, "r²SCAN": 1.57}, "growth_of_its_distance_from_the_valence_band_meV_per_GPa": {"HSE06": -27, "DD-r²SCAN": -25, "r²SCAN": -27}, "growth_of_its_distance_from_the_conduction_band_meV_per_GPa": {"HSE06": 64, "DD-r²SCAN": 61, "r²SCAN": 61}}, {"transition": "(+1/-1)", "notes": ["These charges' lowest forms are different centres, on unlike sites, along unlike axes or with their parts exchanged. So this level and its shifts hold only if the defect can move from one to the other.", "In r²SCAN it lies outside the gap."], "above_the_valence_band_eV": {"HSE06": 2.54, "DD-r²SCAN": 3.0, "r²SCAN": 1.75}, "growth_of_its_distance_from_the_valence_band_meV_per_GPa": {"HSE06": 11, "DD-r²SCAN": 11, "r²SCAN": 10}, "growth_of_its_distance_from_the_conduction_band_meV_per_GPa": {"HSE06": 26, "DD-r²SCAN": 24, "r²SCAN": 24}}], "agreement_of_the_methods": "Each of the defect's volumes and slopes has 3 methods. Of the 34 that aren't close to zero, they agree on every sign, and their range is a median 9% of the largest size. They agree on the order of the charges' volumes.", "series_in_HSE06": {"hydrostatic_pressure": {"volume_change_%": [-1.5, 0.0, 1.5], "pressure_GPa": [2.66, 0.0, -2.47], "band_gap_eV": [2.734, 2.637, 2.543], "charge_+3": {"change_in_formation_energy_meV": [252, 0, -261], "the_same_at_the_conduction_band_meV": [541, 0, -545], "mean_distance_from_C_to_its_2_nearest_O_Å": [1.287, 1.286, 1.286], "mean_distance_from_F_to_its_4_nearest_In_Å": [2.312, 2.325, 2.339]}, "charge_+1": {"change_in_formation_energy_meV": [118, 0, -122], "the_same_at_the_conduction_band_meV": [214, 0, -216], "mean_distance_from_F_to_its_2_nearest_In_Å": [2.194, 2.204, 2.213], "mean_distance_from_C_to_its_1_nearest_O_Å": [1.538, 1.531, 1.522]}, "charge_-1": {"change_in_formation_energy_meV": [175, 0, -175], "mean_distance_from_F_to_its_3_nearest_In_Å": [2.242, 2.254, 2.267], "mean_distance_from_C_to_its_4_nearest_In_Å": [2.119, 2.13, 2.14]}, "(+3/+1)_between_different_centres_above_the_valence_band_eV": [2.327, 2.394, 2.464], "(+1/-1)_between_different_centres_above_the_valence_band_eV": [2.564, 2.535, 2.508]}, "biaxial_strain_on_(0 0 1)_unless_another_is_named": {"strain_%": [-2.0, -1.0, 0.0, 1.0, 2.0], "stress_GPa": [-5.54, -2.7, 0.0, 2.56, 4.99], "volume_change_per_unit_strain": 1.02, "band_gap_eV": [2.72, 2.685, 2.637, 2.558, 2.467], "rise_of_the_valence_top_beyond_its_mean_slope_meV": [38, 15, 0, 13, 33], "charge_+3": {"plane": ["(1 0 0)", "(1 0 0)", null, "(0 1 0)", "(0 1 0)"], "change_in_formation_energy_meV": [193, 105, 0, -235, -464], "the_same_at_the_conduction_band_meV": [441, 248, 0, -474, -975], "mean_distance_from_C_to_its_2_nearest_O_Å": [1.287, 1.287, 1.286, 1.286, 1.286], "mean_distance_from_F_to_its_4_nearest_In_Å": [2.309, 2.317, 2.325, 2.333, 2.341]}, "charge_+1": {"plane": ["(1 0 0)", "(1 0 0)", null, "(0 0 1)", "(0 0 1)"], "change_in_formation_energy_meV": [-164, -80, 0, -178, -358], "the_same_at_the_conduction_band_meV": [-81, -32, 0, -257, -528], "mean_distance_from_F_to_its_2_nearest_In_Å": [2.199, 2.202, 2.204, 2.208, 2.212], "mean_distance_from_C_to_its_1_nearest_O_Å": [1.523, 1.528, 1.531, 1.518, 1.506]}, "charge_-1": {"plane": ["(1 0 0)", "(1 0 0)", null, "(0 0 1)", "(0 0 1)"], "change_in_formation_energy_meV": [163, 89, 0, -146, -306], "mean_distance_from_F_to_its_3_nearest_In_Å": [2.236, 2.245, 2.254, 2.265, 2.277], "mean_distance_from_C_to_its_4_nearest_In_Å": [2.113, 2.121, 2.13, 2.135, 2.141]}, "(+3/+1)_between_different_centres_above_the_valence_band_eV": [2.215, 2.301, 2.394, 2.423, 2.447], "(+1/-1)_between_different_centres_above_the_valence_band_eV": [2.699, 2.619, 2.535, 2.551, 2.561], "notes": ["At +2%, (+1/-1) lies in the conduction band, so the charge -1 isn't stable in the gap there, though the supercell holds it."]}, "uniaxial_stress_along_[1 1 0]_unless_another_is_named": {"strain_%": [-1.0, 0.0, 1.0], "stress_GPa": [-1.81, 0.0, 1.74], "volume_change_per_unit_strain": 0.35, "band_gap_eV": [2.654, 2.637, 2.612], "rise_of_the_valence_top_beyond_its_mean_slope_meV": [5, 0, 3], "charge_+3": {"direction": ["[0 1 -1]", null, "[1 0 -1]"], "change_in_formation_energy_meV": [-16, 0, -79], "the_same_at_the_conduction_band_meV": [34, 0, -156], "mean_distance_from_C_to_its_2_nearest_O_Å": [1.286, 1.286, 1.287], "mean_distance_from_F_to_its_4_nearest_In_Å": [2.323, 2.325, 2.327]}, "charge_+1": {"direction": ["[0 1 1]", null, "[1 1 0]"], "change_in_formation_energy_meV": [-58, 0, -126], "the_same_at_the_conduction_band_meV": [-41, 0, -151], "mean_distance_from_F_to_its_2_nearest_In_Å": [2.194, 2.204, 2.206], "mean_distance_from_C_to_its_1_nearest_O_Å": [1.531, 1.531, 1.518]}, "charge_-1": {"direction": ["[0 1 1]", null, "[1 -1 0]"], "change_in_formation_energy_meV": [16, 0, -58], "mean_distance_from_F_to_its_3_nearest_In_Å": [2.259, 2.254, 2.264], "mean_distance_from_C_to_its_4_nearest_In_Å": [2.128, 2.13, 2.131]}, "(+3/+1)_between_different_centres_above_the_valence_band_eV": [2.373, 2.394, 2.371], "(+1/-1)_between_different_centres_above_the_valence_band_eV": [2.572, 2.535, 2.569]}}, "run_times": ["HSE06 relaxation and search for lower states of the perfect supercell, in the DFT code (160 atoms): 33 s on one H200.", "HSE06 relaxation and search for lower states, in the DFT code (160 atoms): 40 s on one H100.", "HSE06 relaxations and searches for lower states under strain of the perfect supercell, in the DFT code (160 atoms): 53 s on one H100.", "HSE06 relaxations and searches for lower states under strain of the perfect supercell, in the DFT code, 8 runs (160 atoms): 51 to 116 s each on one H200.", "HSE06 relaxations and searches for lower states under strain, in the DFT code, 3 runs (160 atoms): 202 to 213 s each on one H200.", "HSE06 relaxation and search for lower states, in the DFT code, 2 runs (160 atoms): 34 to 36 s each on one H200.", "DD-r²SCAN relaxation and search for lower states of the perfect supercell, in the DFT code (160 atoms): 50 s on one H100.", "DD-r²SCAN relaxation and search for lower states, in the DFT code, 3 runs (160 atoms): 42 to 54 s each on one H200.", "r²SCAN relaxation and search for lower states of the perfect supercell, in the DFT code (160 atoms): 91 s on 16 vCPUs (AMD EPYC).", "r²SCAN relaxation and search for lower states, in the DFT code, 3 runs (160 atoms): 81 to 105 s each on 16 vCPUs (AMD EPYC)."]}